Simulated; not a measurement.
{"material": "P4/nmm Ta₂Se(001) on F-43m CuBr(110)", "family": "metals on semiconductors and insulators", "design": {"substrate": "CuBr", "film": "Ta2Se", "fit": 1}, "method": "One abrupt interface between two stoichiometric slabs in vacuum, at 0 K, with the film strained to the substrate. Indices are on the axes of each space group's standard setting. Each crystal was relaxed beforehand in r²SCAN+rVV10 in VASP. The learned potential PET-MAD ranked its faces and endings, and with D3 chose the arrangement, and but for magnetic metals and some other magnets set the film's thinning and inner displacements and each slab's far face, which DFT holds as they are. r²SCAN+rVV10 in our DFT code (PAW, 480 eV, dipole correction) relaxed up to 6 Å on each side of the interface, and the same atoms of each slab alone, for up to three pairs of endings. The values are those of the pair with the highest work of separation less the cost of its two cuts, which is the potential's less what the bare slabs gain in DFT. Band edges are those of the unstrained bulk crystals in HSE06, plus any spin–orbit shift from r²SCAN in VASP, lined up by the atoms' potentials in each slab's middle, and followed to the interface along any field there.", "check_against_measurements": {"summary": "The barriers were compared with published measurements on 249 pairs, whatever face was measured and with a pair's two barriers related by its measured gap, and were 0.45 eV off for electrons and 0.53 for holes (root mean square), with the largest misses on wide gaps. Their differences between two substrates under one metal beat predicting none, though for electrons only narrowly without the gaps of over 5 eV, but those between two metals on one substrate didn't: they were 0.44 eV off against 0.38, though 70% of those measured at 0.2 eV or more had the right sign. The works were compared with those of 62 pairs, mostly from liquid drops on ceramics or glass and then raised by 28% (the median by which the solid metals' calculated surface energies exceed their liquids' measured surface tensions), and were 0.76 J/m² too high on average, most of all on nitrides, SiC and diamond, and their differences were worse than predicting none (1.04 against 0.54 J/m²). The dipole is unchecked. Where two metals' barriers were calculated to differ by 0.65 eV or more, the measured difference was typically a third of that, so a ranking of metals is the calculation's, and may not hold in real contacts. The 25 electron barriers that were calculated at 0.6 eV or less, with 1.5 eV or more for holes, were 0.5 eV too low on average. About a fifth of the library was added after this comparison: most of its magnets, ordered alloys and semimetals, every crystal of over 24 atoms, and those with Pr, Nd or a noble gas. Eleven electron barriers with those metals, seven of them Cr's, were then 0.77 eV off, or 0.43 without Cr on BN, which was 2.2 eV too low. Three more were stopped unfinished.", "properties": {"electron barrier": {"bar": "missed, with an error in a change of substrate of 0.63 eV, against a bar of 0.40 and 1.31 for predicting no change", "least_change_taken_as_resolved": "0.65 eV"}, "hole barrier": {"bar": "missed, with an error in a change of substrate of 0.80 eV, against a bar of 0.40 and 1.71 for predicting no change", "least_change_taken_as_resolved": "0.8 eV"}}, "failed": {"a barrier's change between two metals on one substrate": "an error of 0.44 eV, against a bar of 0.40 and 0.38 for predicting no change", "work of separation": "an error in a change of 1.04 J/m², against a bar of 0.45 and 0.54 for predicting no change"}}, "known_limit": "Against measurements of liquid metals on crystals with a gap, this method's works of separation did worse than predicting no change. They are those of ideal, clean faces, and can be many times the measured ones, above all on diamond, SiC and nitrides. Our DFT code often warns that a k-mesh, which is shifted off Γ, lacks the crystal's symmetry. For 107 bulk crystals with that warning, the HSE06 gaps were within 0.1 eV of VASP's. Its effect on the slabs is untested.", "warnings": ["Nothing tests how far the two crystals would react in time, or whether this interface could be grown. Other faces, endings or oxygen contents can give very different values."], "caution": "Some of these results are doubtful; see the notes after them.", "substrate": {"formula": "CuBr", "space_group": "F-43m", "lattice_lengths_A": [5.624, 5.624, 5.624], "face": "(110)", "cells_in_the_ending": 1, "outer_planes_before_relaxing": "CuBr, CuBr at 2.0 Å", "on_the_relaxed_bare_face": "each element's outermost atom lies at a depth of 0.0 Å for Br and 1.3 Å for Cu", "hse06_gap_eV": 2.19, "r2scan_rvv10_gap_without_spin_orbit_coupling_eV": 0.88, "spin_orbit_coupling_included": true, "bare_ionisation_energy_eV": 5.9, "bare_electron_affinity_eV": 3.72}, "film": {"formula": "Ta2Se", "space_group": "P4/nmm", "lattice_lengths_A": [3.366, 3.366, 9.98], "face": "(001)", "cells_in_the_ending": 1, "outer_planes_before_relaxing": "Se, Ta at 1.2 Å, Ta at 2.8 Å", "on_the_relaxed_bare_face": "each element's outermost atom lies at a depth of 0.0 Å for Se and 1.2 Å for Ta", "note": "The lattice lengths are the unstrained crystal's, and the bare levels the strained film's.", "bare_work_function_eV": 3.75}, "fit": "6 cells of Ta₂Se(001) on 3 of CuBr(110), with [100] along [1-1-2], in 67.1 Å² and 144 atoms; the film is strained by +2.3% and −3.5% in the plane and +1.0% along its normal", "values": {"electron_barrier_eV": 0.77, "hole_barrier_eV": 1.42, "work_of_separation_J_per_m2": 0.17, "shortest_distance_across_A": 2.51, "interface_dipole_eV": -0.73}, "standard_errors": {}, "definitions": {"electron_barrier_eV": "The substrate's conduction edge less the Fermi level.", "hole_barrier_eV": "The Fermi level less the substrate's valence edge.", "work_of_separation_J_per_m2": "The energy to part the interface into two relaxed slabs, with the film still strained.", "shortest_distance_across_A": "The shortest distance between an atom of the substrate and one of the film.", "interface_dipole_eV": "How far joining raises the film's levels against the substrate's, from where a common vacuum level puts them."}, "search": ["the learned potential PET-MAD, with D3's dispersion, relaxed 32 placings, and has a work of separation of 0.24 J/m² for this one", "CuBr ends, before relaxing and in one cell of its face, in CuBr, CuBr at 2.0 Å", "Ta₂Se ends, before relaxing and in one cell of its face, in Se, Ta at 1.2 Å, Ta at 2.8 Å"], "other_endings": [], "bonding": "shortest distance across 2.51 Å (Se–Cu, the film's atom first); contacts within 1.17 times their covalent radii and 0.7 Å of both atoms' shortest: Se–Cu 3.0 per nm² at 2.51–2.52 Å", "structure": {"cell_A": [[3.976, 5.624, 0.0], [-7.953, 5.624, 0.0], [0.0, 0.0, 56.0]], "symbols": "Cu Br Cu Br Cu Br Cu Br Cu Br Cu Br Cu Br Cu Br Cu Br Cu Br Cu Br Cu Br Cu Br Cu Br Cu Br Cu Br Cu Br Cu Br Cu Br Cu Br Cu Br Cu Br Cu Br Cu Br Cu Br Cu Br Cu Br Cu Br Cu Br Cu Br Cu Br Cu Br Cu Br Cu Br Cu Br Cu Br Se Ta Ta Ta Ta Se Se Ta Ta Ta Ta Se Se Ta Ta Ta Ta Se Se Ta Ta Ta Ta Se Se Ta Ta Ta Ta Se Se Ta Ta Ta Ta Se Se Ta Ta Ta Ta Se Se Ta Ta Ta Ta Se Se Ta Ta Ta Ta Se Se Ta Ta Ta Ta Se Se Ta Ta Ta Ta Se Se Ta Ta Ta Ta Se", "substrate_atoms": 72, "positions_from_the_learned_potential_A": [[-1.96, 8.93, 8.26], [-3.95, 9.47, 7.0], [-3.96, 5.02, 9.04], [-1.97, 6.63, 9.14], [-1.98, 8.31, 10.82], [-3.97, 9.66, 11.25], [-3.98, 5.62, 13.08], [-1.99, 7.03, 13.08], [-1.99, 8.44, 15.06], [-3.98, 9.84, 15.06], [-3.98, 5.62, 17.05], [-1.99, 7.03, 17.05], [-1.99, 8.44, 19.04], [-3.98, 9.84, 19.04], [-3.98, 5.62, 21.03], [-1.99, 7.03, 21.03], [-1.99, 8.44, 23.02], [-3.98, 9.84, 23.02], [-3.98, 5.6, 25.16], [-1.93, 6.87, 24.87], [-2.39, 8.2, 26.79], [-4.01, 9.93, 27.08], [-3.92, 6.26, 27.63], [-1.98, 7.0, 28.83], [2.01, 3.3, 8.26], [0.02, 3.85, 7.0], [-3.96, 10.64, 9.04], [-5.95, 6.63, 9.14], [-5.96, 8.31, 10.82], [0.01, 4.04, 11.25], [0.0, 0.0, 13.08], [-5.96, 7.03, 13.08], [1.99, 2.81, 15.06], [0.0, 4.22, 15.06], [0.0, 0.0, 17.05], [-5.96, 7.03, 17.05], [1.99, 2.81, 19.04], [0.0, 4.22, 19.04], [0.0, 0.0, 21.03], [-5.96, 7.03, 21.03], [1.99, 2.81, 23.02], [0.0, 4.22, 23.02], [3.91, 5.6, 25.03], [-6.0, 6.98, 24.94], [-5.65, 8.17, 27.01], [0.04, 3.98, 27.16], [-0.05, 0.29, 29.06], [-5.84, 6.85, 29.0], [-1.96, 3.3, 8.26], [-3.95, 3.85, 7.0], [0.02, 5.02, 9.04], [2.0, 6.63, 9.14], [-1.98, 2.69, 10.82], [-3.97, 4.04, 11.25], [0.0, 5.62, 13.08], [-1.99, 1.41, 13.08], [-1.99, 2.81, 15.06], [-3.98, 4.22, 15.06], [0.0, 5.62, 17.05], [-1.99, 1.41, 17.05], [-1.99, 2.81, 19.04], [-3.98, 4.22, 19.04], [0.0, 5.62, 21.03], [-1.99, 1.41, 21.03], [-1.99, 2.81, 23.02], [-3.98, 4.22, 23.02], [0.04, 5.38, 25.2], [1.92, 6.94, 24.94], [-2.01, 2.76, 26.91], [-4.12, 3.96, 26.91], [-0.18, 5.41, 29.2], [1.79, 6.8, 28.76], [-3.78, 9.34, 49.0], [-0.14, 0.44, 47.78], [-3.78, 9.34, 46.17], [-0.13, 0.44, 44.64], [-3.78, 9.34, 43.0], [-0.13, 0.44, 41.77], [-3.78, 9.34, 38.96], [-0.14, 0.44, 37.73], [-3.78, 9.34, 36.09], [-0.14, 0.44, 34.58], [-3.77, 9.35, 32.94], [-0.14, 0.43, 31.66], [-1.13, 7.47, 49.0], [-5.44, 4.19, 47.78], [-1.13, 7.47, 46.17], [-5.44, 4.19, 44.64], [-1.13, 7.47, 43.0], [-5.44, 4.19, 41.77], [-1.13, 7.46, 38.96], [-5.44, 4.19, 37.73], [-1.13, 7.47, 36.09], [-5.43, 4.19, 34.55], [-1.13, 7.45, 32.94], [-5.43, 4.18, 31.7], [1.52, 5.59, 49.0], [-2.79, 2.31, 47.78], [1.52, 5.59, 46.17], [-2.79, 2.31, 44.64], [1.52, 5.59, 43.0], [-2.79, 2.31, 41.77], [1.52, 5.59, 38.96], [-2.79, 2.31, 37.73], [1.52, 5.59, 36.09], [-2.78, 2.31, 34.57], [1.51, 5.59, 32.94], [-2.79, 2.33, 31.79], [-5.77, 6.53, 49.0], [1.85, 3.25, 47.78], [-5.77, 6.53, 46.17], [1.85, 3.25, 44.64], [-5.77, 6.53, 43.0], [1.85, 3.25, 41.77], [-5.77, 6.53, 38.96], [1.85, 3.25, 37.73], [-5.77, 6.53, 36.09], [1.85, 3.25, 34.57], [-5.78, 6.52, 32.96], [1.86, 3.26, 31.76], [-3.12, 4.66, 49.0], [-3.45, 7.0, 47.78], [-3.12, 4.66, 46.17], [-3.45, 7.0, 44.64], [-3.12, 4.66, 43.0], [-3.45, 7.0, 41.77], [-3.12, 4.65, 38.96], [-3.45, 7.0, 37.73], [-3.12, 4.66, 36.09], [-3.45, 7.0, 34.57], [-3.1, 4.67, 32.94], [-3.47, 7.0, 31.77], [-0.47, 2.78, 49.0], [-0.8, 5.12, 47.78], [-0.46, 2.78, 46.17], [-0.8, 5.12, 44.64], [-0.47, 2.78, 43.0], [-0.8, 5.12, 41.77], [-0.47, 2.78, 38.96], [-0.8, 5.12, 37.73], [-0.47, 2.78, 36.09], [-0.79, 5.12, 34.57], [-0.47, 2.79, 32.93], [-0.77, 5.12, 31.57]], "relaxed_positions_A": [[-1.96, 8.93, 8.26], [-3.95, 9.47, 7.0], [-3.96, 5.02, 9.04], [-1.97, 6.63, 9.14], [-1.98, 8.31, 10.82], [-3.97, 9.66, 11.25], [-3.98, 5.62, 13.08], [-1.99, 7.03, 13.08], [-1.99, 8.44, 15.06], [-3.98, 9.84, 15.06], [-3.98, 5.62, 17.05], [-1.99, 7.03, 17.05], [-1.99, 8.44, 19.04], [-3.98, 9.84, 19.04], [-3.98, 5.62, 21.03], [-1.99, 7.03, 21.03], [-1.99, 8.44, 23.02], [-3.98, 9.84, 23.02], [-3.99, 5.67, 25.21], [-1.9, 6.82, 24.82], [-2.67, 8.03, 26.7], [-3.99, 9.97, 27.15], [-3.81, 6.0, 27.75], [-1.98, 7.05, 28.83], [2.01, 3.3, 8.26], [0.02, 3.85, 7.0], [-3.96, 10.64, 9.04], [-5.95, 6.63, 9.14], [-5.96, 8.31, 10.82], [0.01, 4.04, 11.25], [0.0, 0.0, 13.08], [-5.96, 7.03, 13.08], [1.99, 2.81, 15.06], [0.0, 4.22, 15.06], [0.0, 0.0, 17.05], [-5.96, 7.03, 17.05], [1.99, 2.81, 19.04], [0.0, 4.22, 19.04], [0.0, 0.0, 21.03], [-5.96, 7.03, 21.03], [1.99, 2.81, 23.02], [0.0, 4.22, 23.02], [3.87, 5.52, 25.07], [-6.05, 6.96, 24.91], [-5.26, 7.95, 26.93], [0.0, 3.95, 27.22], [-0.05, 0.65, 29.24], [-5.77, 6.85, 29.01], [-1.96, 3.3, 8.26], [-3.95, 3.85, 7.0], [0.02, 5.02, 9.04], [2.0, 6.63, 9.14], [-1.98, 2.69, 10.82], [-3.97, 4.04, 11.25], [0.0, 5.62, 13.08], [-1.99, 1.41, 13.08], [-1.99, 2.81, 15.06], [-3.98, 4.22, 15.06], [0.0, 5.62, 17.05], [-1.99, 1.41, 17.05], [-1.99, 2.81, 19.04], [-3.98, 4.22, 19.04], [0.0, 5.62, 21.03], [-1.99, 1.41, 21.03], [-1.99, 2.81, 23.02], [-3.98, 4.22, 23.02], [0.09, 5.29, 25.26], [1.91, 6.92, 24.92], [-2.03, 2.75, 26.88], [-4.17, 3.87, 26.82], [-0.25, 5.41, 29.21], [1.74, 6.79, 28.75], [-3.77, 9.37, 49.1], [-0.12, 0.47, 47.88], [-3.76, 9.37, 46.27], [-0.12, 0.47, 44.74], [-3.76, 9.37, 43.1], [-0.12, 0.47, 41.87], [-3.76, 9.37, 39.06], [-0.12, 0.47, 37.83], [-3.76, 9.37, 36.19], [-0.12, 0.47, 34.65], [-3.76, 9.38, 33.02], [-0.13, 0.47, 31.75], [-1.12, 7.5, 49.1], [-5.42, 4.22, 47.88], [-1.11, 7.5, 46.27], [-5.42, 4.22, 44.74], [-1.11, 7.5, 43.1], [-5.42, 4.22, 41.87], [-1.11, 7.5, 39.06], [-5.42, 4.22, 37.83], [-1.11, 7.5, 36.19], [-5.42, 4.22, 34.64], [-1.11, 7.49, 33.02], [-5.42, 4.21, 31.77], [1.54, 5.63, 49.1], [-2.77, 2.34, 47.88], [1.54, 5.62, 46.27], [-2.77, 2.34, 44.74], [1.54, 5.62, 43.1], [-2.77, 2.34, 41.87], [1.54, 5.62, 39.06], [-2.77, 2.34, 37.83], [1.54, 5.62, 36.19], [-2.77, 2.34, 34.65], [1.53, 5.63, 33.02], [-2.77, 2.36, 31.82], [-5.76, 6.56, 49.1], [1.87, 3.28, 47.88], [-5.75, 6.56, 46.27], [1.87, 3.28, 44.74], [-5.75, 6.56, 43.1], [1.87, 3.28, 41.87], [-5.75, 6.56, 39.06], [1.87, 3.28, 37.83], [-5.75, 6.56, 36.19], [1.87, 3.28, 34.64], [-5.76, 6.56, 33.03], [1.88, 3.29, 31.79], [-3.1, 4.69, 49.1], [-3.44, 7.03, 47.88], [-3.1, 4.69, 46.27], [-3.43, 7.03, 44.74], [-3.1, 4.69, 43.1], [-3.43, 7.03, 41.87], [-3.1, 4.68, 39.06], [-3.43, 7.03, 37.83], [-3.1, 4.69, 36.19], [-3.43, 7.03, 34.65], [-3.09, 4.7, 33.02], [-3.44, 7.03, 31.83], [-0.45, 2.81, 49.1], [-0.79, 5.15, 47.88], [-0.45, 2.81, 46.27], [-0.78, 5.16, 44.74], [-0.45, 2.81, 43.1], [-0.78, 5.15, 41.87], [-0.45, 2.81, 39.06], [-0.78, 5.16, 37.83], [-0.45, 2.81, 36.19], [-0.78, 5.16, 34.63], [-0.45, 2.82, 33.02], [-0.76, 5.15, 31.67]], "largest_force_eV_per_A": 0.072}, "notes_on_the_results": {"warnings": ["The joined cell has rearranged, moving an atom of Cu in CuBr by 1.3 Å, and another search could end elsewhere.", "Alone, the slab of CuBr has rearranged, moving an atom of Cu by 1.2 Å. Its bare levels are that slab's, and the work is measured against it."]}, "run_times": ["structure search with the learned potential PET-MAD and D3 (144 atoms): 188 s on 16 vCPUs (AMD EPYC).", "r²SCAN+rVV10 potentials and edges of a bulk crystal in our DFT code (2 atoms): 6 s on 16 vCPUs (AMD EPYC).", "HSE06 band edges of a bulk crystal in our DFT code (2 atoms): 6 s on 16 vCPUs (AMD EPYC).", "r²SCAN+rVV10 relaxation of a slab in our DFT code, 3 runs (72 to 144 atoms): 55 to 1,297 s each on 16 vCPUs (Intel Xeon).", "r²SCAN+rVV10 single point of a slab in our DFT code (144 atoms): 455 s on 60 vCPUs (Intel Xeon).", "r²SCAN+rVV10 single point of a slab in our DFT code, 2 runs (72 atoms): 115 to 235 s each on 16 vCPUs (Intel Xeon)."]}